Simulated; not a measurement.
{"series": "A free film of a compound in the phase polar orthorhombic (Pca2₁) with (101) faces, 12 layers of cations thick, at its crystal's own lattice, with 3 × (H2O taken up) on each face of the cell, with 1 × (H⁺ taken off on the polarisation's positive face and H⁺ added on its negative one) in the cell", "what_changes": "the compound", "about": "These values are gathered from the members' own records, and the series may have further members that aren't given here. A pair of members is compared in the methods that have both. The methods disagree on it if two put it in opposite orders, each by more than any stated margin, and it's otherwise too close to tell if one is within that margin. Signs are counted likewise. A percentage is null where the mean size is within the margin. Agreement between methods doesn't show that they're right.", "quantities": [{"quantity": "the mean surface energy of its two faces, against free H2O at 0 K, in J/m²", "methods_and_checks": ["Single points, in VASP unless another code is named, on r²SCAN+rVV10 structures that the learned potential PET-MAD searched, at 0 K with static nuclei. One-shot HSE06 is HSE06's energy and levels on r²SCAN+rVV10's orbitals, without self-consistency. It hasn't been checked against measurements. A search with twice the effort, from another seed, found a lower form, by over 0.02 J/m², in 3 of 34 films with an ending or moved ions that keep their phase. The largest gain was 0.09 J/m², or 8% of their mean surface energy. The records give the forms so found, but a film with no such start may have missed as much."], "members": [{"member": "HfO2", "note": "The bare film that its change counts from is only metastable, 0.42 J/m² over one that has left the phase, in r²SCAN+rVV10. Some of its molecules are on no cation, and its levels depend on how those are turned, so they aren't compared.", "r²SCAN+rVV10": -0.076, "r²SCAN": -0.148, "PBEsol": -0.192, "LDA": -0.443, "one-shot HSE06": -0.063}, {"member": "ZrO2", "r²SCAN+rVV10": -0.104, "r²SCAN": -0.148, "PBEsol": -0.195, "LDA": -0.459, "one-shot HSE06": -0.023}, {"member": "Hf0.5Zr0.5O2", "note": "The bare film that its change counts from is only metastable, 0.32 J/m² over one that has left the phase, in r²SCAN+rVV10. Some of its molecules are on no cation, and its levels depend on how those are turned, so they aren't compared.", "r²SCAN+rVV10": -0.086, "r²SCAN": -0.143, "PBEsol": -0.189, "LDA": -0.435, "one-shot HSE06": -0.037}], "agreement": {"margin": 0.02, "all methods": {"on_each_member's_sign": {"agree": 3, "disagree": 0}, "on_each_pair's_order": {"agree": 0, "disagree": 1, "too_close_to_tell": 2}}, "r²SCAN against r²SCAN+rVV10": {"on_each_member's_sign": {"agree": 3, "disagree": 0}, "on_each_pair's_order": {"agree": 0, "disagree": 0, "too_close_to_tell": 3}, "mean_difference": -0.0577, "mean_absolute_difference_as_percent_of_the_mean_size": 65.0, "mean_absolute_difference_in_changes_between_members_as_percent_of_their_mean_size": null}, "PBEsol against r²SCAN+rVV10": {"on_each_member's_sign": {"agree": 3, "disagree": 0}, "on_each_pair's_order": {"agree": 0, "disagree": 0, "too_close_to_tell": 3}, "mean_difference": -0.103, "mean_absolute_difference_as_percent_of_the_mean_size": 116.5, "mean_absolute_difference_in_changes_between_members_as_percent_of_their_mean_size": null}, "LDA against r²SCAN+rVV10": {"on_each_member's_sign": {"agree": 3, "disagree": 0}, "on_each_pair's_order": {"agree": 0, "disagree": 0, "too_close_to_tell": 3}, "mean_difference": -0.357, "mean_absolute_difference_as_percent_of_the_mean_size": 402.6, "mean_absolute_difference_in_changes_between_members_as_percent_of_their_mean_size": null}, "one-shot HSE06 against r²SCAN+rVV10": {"on_each_member's_sign": {"agree": 3, "disagree": 0}, "on_each_pair's_order": {"agree": 0, "disagree": 1, "too_close_to_tell": 2}, "mean_difference": 0.0477, "mean_absolute_difference_as_percent_of_the_mean_size": 53.8, "mean_absolute_difference_in_changes_between_members_as_percent_of_their_mean_size": null}}}, {"quantity": "the film's energy over the compound's usual crystal, against free H2O at 0 K, in meV per cation", "methods_and_checks": ["Single points, in VASP unless another code is named, on r²SCAN+rVV10 structures that the learned potential PET-MAD searched, at 0 K with static nuclei. One-shot HSE06 is HSE06's energy and levels on r²SCAN+rVV10's orbitals, without self-consistency. It hasn't been checked against measurements. A search with twice the effort, from another seed, found a lower form, by over 0.02 J/m², in 3 of 34 films with an ending or moved ions that keep their phase. The largest gain was 0.09 J/m², or 8% of their mean surface energy. The records give the forms so found, but a film with no such start may have missed as much."], "members": [{"member": "HfO2", "note": "The bare film that its change counts from is only metastable, 0.42 J/m² over one that has left the phase, in r²SCAN+rVV10. Some of its molecules are on no cation, and its levels depend on how those are turned, so they aren't compared.", "r²SCAN+rVV10": 30.4, "r²SCAN": 33.7, "PBEsol": 23.7, "LDA": -35.4, "one-shot HSE06": 60.0}, {"member": "ZrO2", "r²SCAN+rVV10": 14.7, "r²SCAN": 21.5, "PBEsol": 14.7, "LDA": -48.4, "one-shot HSE06": 58.0}, {"member": "Hf0.5Zr0.5O2", "note": "The bare film that its change counts from is only metastable, 0.32 J/m² over one that has left the phase, in r²SCAN+rVV10. Some of its molecules are on no cation, and its levels depend on how those are turned, so they aren't compared.", "r²SCAN+rVV10": 22.2, "r²SCAN": 27.2, "PBEsol": 19.0, "LDA": -39.9, "one-shot HSE06": 59.1}], "agreement": {"margin": 3.0, "all methods": {"on_each_member's_sign": {"agree": 0, "disagree": 3}, "on_each_pair's_order": {"agree": 0, "disagree": 0, "too_close_to_tell": 3}}, "r²SCAN against r²SCAN+rVV10": {"on_each_member's_sign": {"agree": 3, "disagree": 0}, "on_each_pair's_order": {"agree": 3, "disagree": 0}, "mean_difference": 5.03, "mean_absolute_difference_as_percent_of_the_mean_size": 22.4, "mean_absolute_difference_in_changes_between_members_as_percent_of_their_mean_size": 22.3}, "PBEsol against r²SCAN+rVV10": {"on_each_member's_sign": {"agree": 3, "disagree": 0}, "on_each_pair's_order": {"agree": 3, "disagree": 0}, "mean_difference": -3.3, "mean_absolute_difference_as_percent_of_the_mean_size": 14.7, "mean_absolute_difference_in_changes_between_members_as_percent_of_their_mean_size": 42.7}, "LDA against r²SCAN+rVV10": {"on_each_member's_sign": {"agree": 0, "disagree": 3}, "on_each_pair's_order": {"agree": 3, "disagree": 0}, "mean_difference": -63.7, "mean_absolute_difference_as_percent_of_the_mean_size": 283.8, "mean_absolute_difference_in_changes_between_members_as_percent_of_their_mean_size": 23.6}, "one-shot HSE06 against r²SCAN+rVV10": {"on_each_member's_sign": {"agree": 3, "disagree": 0}, "on_each_pair's_order": {"agree": 0, "disagree": 0, "too_close_to_tell": 3}, "mean_difference": 36.6, "mean_absolute_difference_as_percent_of_the_mean_size": 163.2, "mean_absolute_difference_in_changes_between_members_as_percent_of_their_mean_size": 87.3}}}, {"quantity": "the energy of the change from the bare film, against free H2O at 0 K, in eV for the whole cell", "methods_and_checks": ["Single points, in VASP unless another code is named, on r²SCAN+rVV10 structures that the learned potential PET-MAD searched, at 0 K with static nuclei. One-shot HSE06 is HSE06's energy and levels on r²SCAN+rVV10's orbitals, without self-consistency. It hasn't been checked against measurements. A search with twice the effort, from another seed, found a lower form, by over 0.02 J/m², in 3 of 34 films with an ending or moved ions that keep their phase. The largest gain was 0.09 J/m², or 8% of their mean surface energy. The records give the forms so found, but a film with no such start may have missed as much."], "members": [{"member": "HfO2", "note": "The bare film that its change counts from is only metastable, 0.42 J/m² over one that has left the phase, in r²SCAN+rVV10. Some of its molecules are on no cation, and its levels depend on how those are turned, so they aren't compared.", "r²SCAN+rVV10": -11.787, "r²SCAN": -10.817, "PBEsol": -10.456, "LDA": -12.745, "one-shot HSE06": -9.611}, {"member": "Hf0.5Zr0.5O2", "note": "The bare film that its change counts from is only metastable, 0.32 J/m² over one that has left the phase, in r²SCAN+rVV10. Some of its molecules are on no cation, and its levels depend on how those are turned, so they aren't compared.", "r²SCAN+rVV10": -11.084, "r²SCAN": -10.117, "PBEsol": -9.808, "LDA": -12.009, "one-shot HSE06": -8.901}], "agreement": {"margin": 0.03, "all methods": {"on_each_member's_sign": {"agree": 2, "disagree": 0}, "on_each_pair's_order": {"agree": 1, "disagree": 0}}, "r²SCAN against r²SCAN+rVV10": {"on_each_member's_sign": {"agree": 2, "disagree": 0}, "on_each_pair's_order": {"agree": 1, "disagree": 0}, "mean_difference": 0.968, "mean_absolute_difference_as_percent_of_the_mean_size": 8.5, "mean_absolute_difference_in_changes_between_members_as_percent_of_their_mean_size": 0.4}, "PBEsol against r²SCAN+rVV10": {"on_each_member's_sign": {"agree": 2, "disagree": 0}, "on_each_pair's_order": {"agree": 1, "disagree": 0}, "mean_difference": 1.3, "mean_absolute_difference_as_percent_of_the_mean_size": 11.4, "mean_absolute_difference_in_changes_between_members_as_percent_of_their_mean_size": 7.8}, "LDA against r²SCAN+rVV10": {"on_each_member's_sign": {"agree": 2, "disagree": 0}, "on_each_pair's_order": {"agree": 1, "disagree": 0}, "mean_difference": -0.941, "mean_absolute_difference_as_percent_of_the_mean_size": 8.2, "mean_absolute_difference_in_changes_between_members_as_percent_of_their_mean_size": 4.7}, "one-shot HSE06 against r²SCAN+rVV10": {"on_each_member's_sign": {"agree": 2, "disagree": 0}, "on_each_pair's_order": {"agree": 1, "disagree": 0}, "mean_difference": 2.18, "mean_absolute_difference_as_percent_of_the_mean_size": 19.1, "mean_absolute_difference_in_changes_between_members_as_percent_of_their_mean_size": 1.0}}}, {"quantity": "the mean surface stress, in N/m", "methods_and_checks": ["Single points, in VASP unless another code is named, on r²SCAN+rVV10 structures that the learned potential PET-MAD searched, at 0 K with static nuclei. One-shot HSE06 is HSE06's energy and levels on r²SCAN+rVV10's orbitals, without self-consistency. It hasn't been checked against measurements. A search with twice the effort, from another seed, found a lower form, by over 0.02 J/m², in 3 of 34 films with an ending or moved ions that keep their phase. The largest gain was 0.09 J/m², or 8% of their mean surface energy. The records give the forms so found, but a film with no such start may have missed as much."], "members": [{"member": "HfO2", "note": "The bare film that its change counts from is only metastable, 0.42 J/m² over one that has left the phase, in r²SCAN+rVV10. Some of its molecules are on no cation, and its levels depend on how those are turned, so they aren't compared.", "r²SCAN+rVV10": -0.09}, {"member": "ZrO2", "r²SCAN+rVV10": 0.63}, {"member": "Hf0.5Zr0.5O2", "note": "The bare film that its change counts from is only metastable, 0.32 J/m² over one that has left the phase, in r²SCAN+rVV10. Some of its molecules are on no cation, and its levels depend on how those are turned, so they aren't compared.", "r²SCAN+rVV10": 0.89}]}, {"quantity": "the polar shift in the film's middle, as a percentage of the crystal's", "methods_and_checks": ["Single points, in VASP unless another code is named, on r²SCAN+rVV10 structures that the learned potential PET-MAD searched, at 0 K with static nuclei. One-shot HSE06 is HSE06's energy and levels on r²SCAN+rVV10's orbitals, without self-consistency. It hasn't been checked against measurements. A search with twice the effort, from another seed, found a lower form, by over 0.02 J/m², in 3 of 34 films with an ending or moved ions that keep their phase. The largest gain was 0.09 J/m², or 8% of their mean surface energy. The records give the forms so found, but a film with no such start may have missed as much. With hydrogen on the faces, the levels depend on which of several nearly tied arrangements is lowest. In 33 of our first 94 watered films with several forms, those within 0.1 eV of each other differed by over 0.5 eV in the vacuum's step, and by up to 1.9 eV, or 30% of an ionisation energy."], "members": [{"member": "HfO2", "note": "The bare film that its change counts from is only metastable, 0.42 J/m² over one that has left the phase, in r²SCAN+rVV10. Some of its molecules are on no cation, and its levels depend on how those are turned, so they aren't compared.", "r²SCAN+rVV10": 105.0}, {"member": "ZrO2", "r²SCAN+rVV10": 105.0}, {"member": "Hf0.5Zr0.5O2", "note": "The bare film that its change counts from is only metastable, 0.32 J/m² over one that has left the phase, in r²SCAN+rVV10. Some of its molecules are on no cation, and its levels depend on how those are turned, so they aren't compared.", "r²SCAN+rVV10": 107.0}]}]}